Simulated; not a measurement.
{"property": "ideal tensile strength", "host": "ZrN", "host_structure": "rock-salt", "load": "tension along [1 0 0]", "hydrostatic_pressure_GPa": -2, "series": ["The ideal strength of rock-salt ZrN in tension along [1 0 0], by pressure"], "definition": "The crystal is stretched along [1 0 0], which is z, with its atoms and the other five stresses relaxed. The x axis is along [0 1 0]. The pressure, which is negative in tension, is applied first and kept. Strains are from that state, and stresses are beyond it. The ideal strength is the first peak of the true stress against the engineering strain, along a path that keeps the cell's periodicity and the symmetry that the load leaves. It is an upper bound for a crystal with no defects, and real ones usually fail far below it.", "method": "r²SCAN, PBEsol and RPBE each relaxed the crystal and followed its own path, in VASP 6.6.1 (a patched build), in a cell of 2 atoms with 5,832 k-points and Methfessel–Paxton smearing of 0.2 eV. All values are from plane waves to 600 eV and the PAW datasets Zr_sv_GW and N_GW_new. Stresses were corrected for the basis's Pulay stress. An optimiser of ours relaxed whatever the load's symmetry leaves free, until what was left should change the stress by about 1% or 0.02 GPa, though a point, even the peak, can be some 6% high where the crystal is about to give way. The highest point was then nudged, within that symmetry, and relaxed again more tightly. A fall of under 2% or 0.12 GPa isn't counted as a peak. The peak is the highest calculated point, so its strain can be off by half a step, and its stress can be about 2% low. The runs had no spin, and at the highest stress a start from parallel moments found no lower state. r²SCAN's path was tested near its highest stress, and further back if it was unstable there. The test took the phonons by finite displacements (Phonopy), at the 16 wavevectors of a supercell of 32 atoms with 216 k-points, and long waves in every direction from the elastic constants under that stress. It misses instabilities at other wavevectors, and any that has healed by that strain. Wavevectors are in the conventional cell's reciprocal vectors. There is no spin–orbit coupling, zero-point motion or temperature.", "known_errors": "Values of this sort haven't been checked against measurements. In a sample of cases, a finer k-mesh with less smearing moved most peaks by under 1%, but several metals' by up to 7%. Where a curve pauses, the mesh can also decide whether that pause counts as the first peak, and so change the value severalfold. Single points in a second code, our DFT code, on the same structures gave most peak stresses within 2%, and all over 1 GPa within 6%. A metal's first slope is less certain than its peak. ", "peak_stress_GPa": {"r2SCAN": 28.5, "PBEsol": 30.0, "RPBE": 23.9}, "agreement": "The methods span 6.1 GPa, or 22% of their mean size.", "strain_at_the_peak_percent": {"r2SCAN": 12.5, "PBEsol": 12.5, "RPBE": 12.5}, "how_the_path_ends": {"r2SCAN, PBEsol and RPBE": "The stress passes through a smooth peak."}, "earlier_instability": "In r²SCAN the path becomes unstable at about 9.5% strain and 27.0 GPa, which is 95% of its highest stress, by a soft phonon at q = (1, 0, 0). Beyond that the crystal would leave this path. It may fail there, or turn into a less symmetric form that carries more, which wasn't followed.", "unstrained_crystal": {"space_group": "Fm-3m (225)", "conventional_cell_to_which_the_indices_refer": {"r2SCAN": {"a_ang": 4.598}, "PBEsol": {"a_ang": 4.565}, "RPBE": {"a_ang": 4.632}}, "structure_r2SCAN": {"cell_ang": [[2.299, 2.299, 0.0], [0.0, 2.299, 2.299], [2.299, 0.0, 2.299]], "atoms_ang": ["Zr 0.000 0.000 0.000", "N 2.299 2.299 2.299"]}}, "path_r2SCAN": {"columns": ["strain_percent", "stress_GPa", "enthalpy_meV_per_atom", "volume_change_percent", "strain_along_x_percent", "strain_along_y_percent", "the_Zr–N_bond_that_stretches_most_ang"], "rows": ["0.0 | 0.0 | 0.0 | 0.0 | 0.0 | 0.0 | 2.299", "1.0 | 4.52 | 1.7 | 0.6 | -0.2 | -0.2 | 2.322", "2.5 | 10.5 | 10.3 | 1.6 | -0.4 | -0.4 | 2.356", "5.0 | 18.4 | 37.6 | 3.4 | -0.8 | -0.8 | 2.414", "7.5 | 23.9 | 77.1 | 5.1 | -1.1 | -1.1 | 2.471", "10.0 | 27.8 | 125.3 | 6.9 | -1.4 | -1.4 | 2.529", "12.5 | 28.5 | 177.3 | 8.6 | -1.8 | -1.8 | 2.586", "15.0 | 27.7 | 228.6 | 10.2 | -2.1 | -2.1 | 2.644"]}, "tests_of_stability_r2SCAN": {"columns": ["strain_percent", "lowest_phonon", "stiffness_of_the_softest_long_wave_GPa"], "rows": ["5.0 | 2.86 THz at q = (0.5, 0, -0.5) | 107.8", "7.5 | 2.03 THz at q = (0.5, 0, -0.5) | 93.9", "10.0 | 1.83i THz at q = (1, 0, 0) | 63.5"]}, "path_PBEsol_strain_percent_and_stress_GPa": "0.0 0.0; 1.0 4.83; 2.5 11.2; 5.0 19.7; 7.5 25.7; 10.0 29.4; 12.5 30.0; 15.0 29.1", "path_RPBE_strain_percent_and_stress_GPa": "0.0 -0.01; 1.0 4.01; 2.5 9.29; 5.0 16.3; 7.5 21.1; 10.0 23.8; 12.5 23.9; 15.0 23.0", "at_the_highest_stress_r2SCAN": {"space_group": "I4/mmm (139)", "stresses_xx_yy_zz_yz_xz_xy_GPa_tension_positive": [-0.02, -0.02, 28.5, 0.0, 0.0, 0.0], "bonds_in_the_cell_with_their_lengths_unstrained_and_here_ang": ["2 Zr–N: 2.30 to 2.59", "4 Zr–N: 2.30 to 2.26"], "structure": {"cell_ang": [[2.258, 2.258, 0.0], [0.0, 2.258, 2.586], [2.258, 0.0, 2.586]], "atoms_ang": ["Zr 0.000 0.000 0.000", "N 2.258 2.258 2.586"]}}, "run_times": ["r²SCAN relaxation of the crystal, in VASP, 2 runs (2 atoms): 46 to 193 s each on 16 vCPUs (AMD EPYC, Intel Xeon).", "r²SCAN relaxations along the path, in VASP (2 atoms): 421 s on 16 vCPUs (Intel Xeon).", "r²SCAN single point at the peak, and a trial of moments, in VASP (2 atoms): 85 s on 16 vCPUs (AMD EPYC).", "r²SCAN phonons and stiffness of the unstrained crystal, in VASP (32 atoms): 1,596 s on 32 vCPUs (AMD EPYC).", "r²SCAN phonons and stiffness of the strained crystal, in VASP, 3 runs (32 atoms): 1,383 to 2,867 s each on 32 vCPUs (AMD EPYC, Intel Xeon).", "PBEsol relaxation of the crystal, in VASP (2 atoms): 34 s on 16 vCPUs (AMD EPYC).", "PBEsol relaxations along the path, in VASP (2 atoms): 240 s on 16 vCPUs (AMD EPYC).", "RPBE relaxation of the crystal, in VASP (2 atoms): 36 s on 16 vCPUs (AMD EPYC).", "RPBE relaxations along the path, in VASP (2 atoms): 204 s on 16 vCPUs (AMD EPYC)."]}